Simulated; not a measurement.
{"series": "Adsorption of C4F8 on monoclinic HfO₂(001)", "what_changes": "how the surface is ended", "about": "These values are gathered from the members' own records, and the series may have further members that aren't given here. A pair of members is compared in the methods that have both. The methods disagree on it if two put it in opposite orders, each by more than any stated margin, and it's otherwise too close to tell if one is within that margin. Signs are counted likewise. A percentage is null where the mean size is within the margin. Agreement between methods doesn't show that they're right.", "quantities": [{"quantity": "adsorption energy, in eV", "methods_and_checks": ["Plane-wave PAW DFT, with one adsorbate in a periodic slab's cell. A learned potential proposed the poses, r²SCAN+rVV10 relaxed the best, and the other functionals took its lowest structure, which they relaxed again on metals and left as it was elsewhere, so another form may be lower in them. Each value is for the lowest structure found in which the adsorbate stays whole, counted from the clean slab and the free adsorbate, and is negative for binding. A member that reacted in every start, or in effect in its lowest structure, is missing. Reactions weren't searched for and no barrier was calculated, so a member with no remark on a lower product may be only metastable too. Members can also differ in their cell, as each one's coverage shows, and unlike surfaces in their slab's thickness and in how fully they're ended."], "members": [{"member": "bare monoclinic HfO₂(001)", "note": "0.9 per nm²; F bonded to the surface's Hf at 2.39 Å, with 1 Hf–O bond of the slab opened; counted from a metastable form of the clean slab; its class is unchecked against measurements", "r²SCAN+rVV10": -0.88, "rev-vdW-DF2": -0.49, "RPBE-D3": -0.18, "HSE06-D3": -0.7, "ωB97M-V": -0.78}, {"member": "fluorinated monoclinic HfO₂(001), with 7.6 bridging F per nm²", "note": "0.9 per nm²; F bonded to the surface's Hf at 2.47 Å; counted from a metastable form of the clean slab; its class is unchecked against measurements", "r²SCAN+rVV10": -0.64, "rev-vdW-DF2": -0.4, "RPBE-D3": -0.23, "HSE06-D3": -0.47, "ωB97M-V": -0.62}, {"member": "aminated monoclinic HfO₂(001), with 3.8 bridging NH₂ and 3.8 bridging OH per nm²", "note": "0.9 per nm²; F partly bonded to the surface's Hf at 2.80 Å; counted from a metastable form of the clean slab; its class is unchecked against measurements", "r²SCAN+rVV10": -0.5, "rev-vdW-DF2": -0.31, "RPBE-D3": -0.24, "HSE06-D3": -0.39, "ωB97M-V": -0.51}, {"member": "hydroxylated monoclinic HfO₂(001), with 7.6 bridging OH per nm²", "note": "0.9 per nm²; F partly bonded to the surface's Hf at 2.90 Å; its class is unchecked against measurements", "r²SCAN+rVV10": -0.51, "rev-vdW-DF2": -0.32, "RPBE-D3": -0.26, "HSE06-D3": -0.38, "ωB97M-V": -0.5}], "agreement": {"margin": 0.05, "all methods": {"on_each_member's_sign": {"agree": 4, "disagree": 0}, "on_each_pair's_order": {"agree": 0, "disagree": 2, "too_close_to_tell": 4}}, "rev-vdW-DF2 against r²SCAN+rVV10": {"on_each_member's_sign": {"agree": 4, "disagree": 0}, "on_each_pair's_order": {"agree": 5, "disagree": 0, "too_close_to_tell": 1}, "mean_difference": 0.253, "mean_absolute_difference_as_percent_of_the_mean_size": 39.9, "mean_absolute_difference_in_changes_between_members_as_percent_of_their_mean_size": 51.2}, "RPBE-D3 against r²SCAN+rVV10": {"on_each_member's_sign": {"agree": 4, "disagree": 0}, "on_each_pair's_order": {"agree": 0, "disagree": 2, "too_close_to_tell": 4}, "mean_difference": 0.405, "mean_absolute_difference_as_percent_of_the_mean_size": 64.0, "mean_absolute_difference_in_changes_between_members_as_percent_of_their_mean_size": 118.1}, "HSE06-D3 against r²SCAN+rVV10": {"on_each_member's_sign": {"agree": 4, "disagree": 0}, "on_each_pair's_order": {"agree": 5, "disagree": 0, "too_close_to_tell": 1}, "mean_difference": 0.148, "mean_absolute_difference_as_percent_of_the_mean_size": 23.3, "mean_absolute_difference_in_changes_between_members_as_percent_of_their_mean_size": 19.7}, "ωB97M-V against r²SCAN+rVV10": {"on_each_member's_sign": {"agree": 4, "disagree": 0}, "on_each_pair's_order": {"agree": 5, "disagree": 0, "too_close_to_tell": 1}, "mean_difference": 0.03, "mean_absolute_difference_as_percent_of_the_mean_size": 5.5, "mean_absolute_difference_in_changes_between_members_as_percent_of_their_mean_size": 26.8}}}]}